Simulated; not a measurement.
{"material": "P6₃/mmc Na₃P(10-10) on Fm-3m CdF₂(111)", "family": "junctions of semiconductors and insulators", "design": {"substrate": "CdF2", "film": "Na3P", "fit": 1}, "method": "One abrupt interface between two stoichiometric slabs in vacuum, at 0 K, with the film strained to the substrate. Indices are on the axes of each space group's standard setting. Each crystal was relaxed beforehand in r²SCAN+rVV10 in VASP. The learned potential PET-MAD ranked its faces and endings, and with D3 chose the arrangement, and but for magnetic metals and some other magnets set the film's thinning and inner displacements and each slab's far face, which DFT holds as they are. r²SCAN+rVV10 in our DFT code (PAW, 480 eV, dipole correction) relaxed up to 6 Å on each side of the interface, and the same atoms of each slab alone, for up to three pairs of endings. The values are those of the pair with the highest work of separation less the cost of its two cuts, which is the potential's less what the bare slabs gain in DFT. Band edges are those of the unstrained bulk crystals in HSE06, plus any spin–orbit shift from r²SCAN in VASP, lined up by the atoms' potentials in each slab's middle, and followed to the interface along any field there.", "check_against_measurements": {"summary": "The valence offsets were compared with published measurements on 103 pairs, whatever face was measured, and the conduction offsets on 40, many of them derived from measured gaps. They were 0.91 and 0.93 eV off (root mean square). Half of the valence offsets were within 0.38 eV, but 19 missed by over 1 eV, and the worst by 3.9 eV. Sorted afterwards, those with a face that is said to be made neutral by a partly filled plane, or with a warning of a field, did no better than predicting no change, and those with a gap of over 6 eV were about 1.2 eV off. The work and the dipole are unchecked. About a fifth of the library was added after this comparison: most of its magnets, ordered alloys and semimetals, every crystal of over 24 atoms, and those with Pr, Nd or a noble gas.", "properties": {"valence offset": {"bar": "missed, with a mean error in a change of 0.92 eV, against a bar of 0.35 and 1.76 for predicting no change", "least_change_taken_as_resolved": "0.95 eV"}, "conduction offset": {"bar": "missed, with a mean error in a change of 0.70 eV, against a bar of 0.35 and 1.42 for predicting no change", "least_change_taken_as_resolved": "0.95 eV"}}}, "known_limit": "Our DFT code often warns that a k-mesh, which is shifted off Γ, lacks the crystal's symmetry. For 107 bulk crystals with that warning, the HSE06 gaps were within 0.1 eV of VASP's. Its effect on the slabs is untested.", "warnings": ["Nothing tests how far the two crystals would react in time, or whether this interface could be grown. Other faces, endings or oxygen contents can give very different values."], "caution": "Some of these results are doubtful; see the notes after them.", "substrate": {"formula": "CdF2", "space_group": "Fm-3m", "lattice_lengths_A": [5.378, 5.378, 5.378], "face": "(111)", "cells_in_the_ending": 1, "outer_planes_before_relaxing": "F, Cd at 0.8 Å, F at 1.6 Å", "on_the_relaxed_bare_face": "each element's outermost atom lies at a depth of 0.0 Å for F and 0.8 Å for Cd", "hse06_gap_eV": 5.22, "r2scan_rvv10_gap_without_spin_orbit_coupling_eV": 3.74, "spin_orbit_coupling_included": true, "bare_ionisation_energy_eV": 9.6, "bare_electron_affinity_eV": 4.38}, "film": {"formula": "Na3P", "space_group": "P6_3/mmc", "lattice_lengths_A": [4.899, 4.899, 8.735], "face": "(10-10)", "cells_in_the_ending": 1, "outer_planes_before_relaxing": "Na, Na₂P at 1.4 Å, Na₂P at 2.8 Å (the cut goes through a plane of Na₂, and leaves it partly filled, with Na)", "on_the_relaxed_bare_face": "each element's outermost atom lies at a depth of 0.0 Å for Na and 1.4 Å for P", "note": "The lattice lengths are the unstrained crystal's, and the bare levels the strained film's.", "hse06_gap_eV": 1.16, "r2scan_rvv10_gap_without_spin_orbit_coupling_eV": 1.0, "spin_orbit_coupling_included": false, "bare_ionisation_energy_eV": 3.19, "bare_electron_affinity_eV": 2.03}, "fit": "2 cells of Na₃P(10-10) on 7 of CdF₂(111), with [1-21-3] along [2-31], in 87.7 Å² and 222 atoms; the film is strained by +2.7% and −0.2% in the plane and −0.6% along its normal", "values": {"valence_offset_eV": 5.23, "conduction_offset_eV": 1.17, "work_of_separation_J_per_m2": 0.95, "shortest_distance_across_A": 2.16, "interface_dipole_eV": -1.18, "alignment": "a broken gap (type III), with the lower conduction edge in CdF₂ and the higher valence edge in Na₃P"}, "standard_errors": {"valence_offset_eV": 0.2, "conduction_offset_eV": 0.2, "interface_dipole_eV": 0.2}, "definitions": {"valence_offset_eV": "The film's valence edge less the substrate's.", "conduction_offset_eV": "The film's conduction edge less the substrate's.", "work_of_separation_J_per_m2": "The energy to part the interface into two relaxed slabs, with the film still strained.", "shortest_distance_across_A": "The shortest distance between an atom of the substrate and one of the film.", "interface_dipole_eV": "How far joining raises the film's levels against the substrate's, from where a common vacuum level puts them.", "standard_errors": "Rough allowances for tied endings, a field in a slab, charge in r²SCAN's bands or a semimetal's gap on the k-mesh. They aren't statistical, and leave out the method's own error."}, "search": ["the learned potential PET-MAD, with D3's dispersion, relaxed 32 placings, and has a work of separation of 1.35 J/m² for this one", "CdF₂ ends, before relaxing and in one cell of its face, in F, Cd at 0.8 Å, F at 1.6 Å", "Na₃P ends, before relaxing and in one cell of its face, in Na, Na₂P at 1.4 Å, Na₂P at 2.8 Å (the cut goes through a plane of Na₂, and leaves it partly filled, with Na)"], "other_endings": [], "bonding": "shortest distance across 2.16 Å (Na–F, the film's atom first); contacts within 1.17 times their covalent radii and 0.7 Å of both atoms' shortest: Na–F 14.8 per nm² at 2.16–2.36 Å, P–Cd 2.3 per nm² at 2.48 Å", "structure": {"cell_A": [[-1.902, 9.881, 0.0], [-7.606, -6.587, 0.0], [0.0, 0.0, 57.6]], "symbols": "F Cd F F Cd F F Cd F F Cd F F Cd F F Cd F F Cd F F Cd F F Cd F F Cd F F Cd F F Cd F F Cd F F Cd F F Cd F F Cd F F Cd F F Cd F F Cd F F Cd F F Cd F F Cd F F Cd F F Cd F F Cd F F Cd F F Cd F F Cd F F Cd F F Cd F F Cd F F Cd F F Cd F F Cd F F Cd F F Cd F F Cd F F Cd F F Cd F F Cd F F Cd F F Cd F Na Na Na P Na Na P Na Na Na Na P Na Na P Na Na Na Na P Na Na P Na Na Na Na P Na Na P Na Na Na Na P Na Na P Na Na Na Na P Na Na P Na Na Na Na P Na Na P Na Na Na Na P Na Na P Na Na Na Na P Na Na P Na Na Na Na P Na Na P Na Na Na Na P Na Na P Na Na Na Na P Na Na P Na", "substrate_atoms": 126, "positions_from_the_learned_potential_A": [[-7.6, 0.0, 6.97], [-3.8, -2.19, 7.74], [-5.7, -1.1, 8.54], [-3.8, -2.19, 10.08], [-5.7, -1.1, 10.85], [-7.61, -0.0, 11.63], [-5.7, -1.1, 13.17], [-7.61, -0.0, 13.94], [-3.8, -2.2, 14.72], [-7.61, -0.0, 16.27], [-3.8, -2.2, 17.05], [-5.7, -1.1, 17.83], [-3.97, -2.32, 19.52], [-5.66, -0.99, 20.2], [-7.52, 0.12, 20.92], [-5.64, 0.21, 24.26], [-5.72, -2.39, 24.48], [-3.36, -2.39, 24.6], [-7.6, -6.58, 6.97], [-5.7, 1.1, 7.74], [-7.6, 2.2, 8.54], [-5.7, 1.1, 10.08], [-7.61, 2.2, 10.85], [-1.9, 9.88, 11.63], [-7.61, 2.2, 13.17], [-7.61, -6.59, 13.94], [-5.7, 1.1, 14.72], [-7.61, -6.59, 16.27], [-5.7, 1.1, 17.05], [-7.61, 2.2, 17.83], [-5.69, 1.12, 19.37], [-7.6, 2.23, 20.06], [-1.9, 9.82, 20.85], [-7.54, 2.23, 22.66], [-7.57, -0.06, 23.15], [-5.64, 3.14, 25.21], [-5.7, 3.3, 6.97], [-1.9, 1.1, 7.74], [-3.8, 2.2, 8.54], [-1.9, 1.1, 10.08], [-3.8, 2.2, 10.85], [-5.71, 3.29, 11.63], [-3.8, 2.2, 13.17], [-5.7, 3.29, 13.94], [-1.9, 1.1, 14.72], [-5.7, 3.29, 16.27], [-1.9, 1.1, 17.05], [-3.8, 2.2, 17.83], [-1.94, 1.05, 19.38], [-3.81, 2.14, 20.13], [-5.73, 3.27, 20.87], [-3.78, 2.38, 22.52], [-3.23, 0.0, 24.45], [-1.61, 1.5, 23.79], [-5.7, -3.29, 6.97], [-3.8, 4.39, 7.74], [-5.7, 5.49, 8.54], [-3.8, 4.39, 10.08], [-5.7, 5.49, 10.85], [-5.71, -3.29, 11.63], [-5.7, 5.49, 13.17], [-5.7, -3.29, 13.94], [-3.8, 4.39, 14.72], [-5.7, -3.29, 16.27], [-3.8, 4.39, 17.05], [-5.7, 5.49, 17.83], [-3.8, 4.42, 19.42], [-5.59, 5.47, 20.14], [-5.94, -1.7, 22.45], [-5.62, 5.46, 22.5], [-5.62, 3.36, 23.1], [-3.32, 4.63, 24.36], [-1.9, 3.3, 6.97], [-7.6, 4.39, 7.74], [-7.6, -4.39, 8.54], [-7.61, 4.39, 10.08], [-7.61, -4.39, 10.85], [-1.9, 3.29, 11.63], [-7.61, -4.39, 13.17], [-1.9, 3.29, 13.94], [-7.61, 4.39, 14.72], [-1.9, 3.29, 16.27], [-7.61, 4.39, 17.05], [-7.61, -4.39, 17.83], [-7.58, 4.57, 19.54], [-7.65, -4.41, 20.07], [-1.91, 3.32, 20.76], [-7.29, -4.25, 22.26], [-7.5, -6.37, 23.04], [-8.51, 3.93, 24.9], [-3.8, 6.59, 6.97], [-7.6, -2.19, 7.74], [-1.9, 5.49, 8.54], [-7.61, -2.19, 10.08], [-1.9, 5.49, 10.85], [-3.8, 6.59, 11.63], [-1.9, 5.49, 13.17], [-3.8, 6.59, 13.94], [-7.61, -2.2, 14.72], [-3.8, 6.59, 16.27], [-7.61, -2.2, 17.05], [-1.9, 5.49, 17.83], [-7.44, -2.22, 19.52], [-1.86, 5.53, 20.02], [-3.8, 6.73, 20.96], [-1.87, 5.67, 22.3], [-1.86, 3.49, 22.94], [-8.1, -2.05, 24.31], [-3.8, 0.0, 6.97], [-1.9, 7.69, 7.74], [-1.9, -1.1, 8.54], [-1.9, 7.69, 10.08], [-1.9, -1.1, 10.85], [-3.8, -0.0, 11.63], [-1.9, -1.1, 13.17], [-3.8, 0.0, 13.94], [-1.9, 7.69, 14.72], [-3.8, 0.0, 16.27], [-1.9, 7.69, 17.05], [-1.9, -1.1, 17.83], [-1.9, 7.68, 19.39], [-1.99, -1.1, 20.1], [-3.78, -0.02, 20.96], [-1.76, -1.05, 22.9], [-3.74, 6.58, 23.24], [-1.66, 7.28, 24.5], [-3.53, 5.42, 50.63], [-5.39, -3.99, 49.24], [-7.39, -1.64, 49.24], [-5.43, 3.77, 49.22], [-4.51, 6.53, 47.82], [-2.57, 4.3, 47.82], [-4.49, -1.17, 47.94], [-5.43, 3.76, 46.43], [-6.39, -2.81, 46.46], [-3.52, -2.3, 45.04], [-5.45, -0.05, 45.05], [-3.53, 5.41, 45.08], [-6.4, 4.89, 43.64], [-4.47, 2.65, 43.63], [-6.39, -2.82, 43.6], [-3.54, 5.42, 42.25], [-4.49, -1.17, 42.22], [-5.42, -3.94, 40.82], [-7.35, -1.69, 40.83], [-5.43, 3.77, 40.86], [-4.5, 6.54, 39.42], [-2.57, 4.3, 39.42], [-4.48, -1.17, 39.38], [-5.44, 3.77, 38.03], [-6.39, -2.81, 38.0], [-7.33, -5.59, 36.61], [-1.65, 3.25, 36.61], [-7.34, 2.12, 36.64], [-6.4, 4.89, 35.2], [-4.47, 2.65, 35.2], [-6.39, -2.82, 35.16], [-3.54, 5.42, 33.81], [-4.49, -1.17, 33.78], [-5.42, -3.94, 32.39], [-7.35, -1.69, 32.39], [-5.43, 3.77, 32.43], [-4.47, 6.7, 30.66], [-2.62, 4.37, 31.02], [-4.56, -1.16, 31.08], [-5.25, 3.59, 29.38], [-5.74, -3.33, 29.51], [-7.63, -5.75, 28.35], [-1.27, 3.6, 28.42], [-7.39, 2.16, 28.32], [-6.92, 4.43, 26.43], [-3.76, 3.37, 26.21], [-6.28, -2.81, 26.89], [-5.91, 1.2, 26.16], [-7.33, 2.12, 50.63], [-1.58, -0.7, 49.24], [-3.59, 1.65, 49.24], [-1.63, 7.07, 49.22], [-8.31, 3.24, 47.82], [-6.37, 1.01, 47.82], [-0.69, 2.12, 47.94], [-1.63, 7.05, 46.43], [-2.59, 0.48, 46.46], [-7.33, -5.59, 45.04], [-1.65, 3.25, 45.05], [-7.34, 2.12, 45.08], [-2.6, 8.18, 43.64], [-8.27, -0.64, 43.63], [-2.58, 0.47, 43.6], [-7.34, 2.13, 42.25], [-0.69, 2.13, 42.22], [-1.62, -0.65, 40.82], [-3.55, 1.6, 40.83], [-1.63, 7.06, 40.86], [-8.3, 3.24, 39.42], [-6.37, 1.0, 39.42], [-0.68, 2.12, 39.38], [-1.64, 7.07, 38.03], [-2.59, 0.48, 38.0], [-3.52, -2.3, 36.61], [-5.45, -0.05, 36.61], [-3.53, 5.41, 36.64], [-2.6, 8.18, 35.2], [-8.27, -0.64, 35.2], [-2.58, 0.47, 35.16], [-7.34, 2.13, 33.81], [-0.69, 2.13, 33.78], [-1.62, -0.65, 32.39], [-3.55, 1.6, 32.39], [-1.63, 7.06, 32.43], [-8.27, 3.22, 30.97], [-6.43, 1.03, 31.01], [-0.69, 2.12, 30.96], [-1.58, 7.02, 29.41], [-2.86, 0.54, 29.53], [-3.27, -2.39, 26.94], [-5.65, -0.45, 28.43], [-3.47, 5.39, 28.24], [-1.91, 8.75, 26.12], [-1.66, 5.57, 25.89], [-2.66, 0.59, 26.83], [-0.48, 2.19, 25.5]], "relaxed_positions_A": [[-7.6, 0.0, 6.97], [-3.8, -2.19, 7.74], [-5.7, -1.1, 8.54], [-3.8, -2.19, 10.08], [-5.7, -1.1, 10.85], [-7.61, -0.0, 11.63], [-5.7, -1.1, 13.17], [-7.61, 0.0, 13.94], [-3.8, -2.2, 14.72], [-7.61, 0.0, 16.27], [-3.8, -2.2, 17.05], [-5.7, -1.1, 17.83], [-3.96, -2.3, 19.49], [-5.67, -1.01, 20.22], [-7.56, 0.12, 20.9], [-5.64, 0.16, 24.25], [-5.73, -2.35, 24.53], [-3.34, -2.37, 24.61], [-7.6, -6.58, 6.97], [-5.7, 1.1, 7.74], [-7.6, 2.2, 8.54], [-5.7, 1.1, 10.08], [-7.61, 2.2, 10.85], [-1.9, 9.88, 11.63], [-7.61, 2.2, 13.17], [-7.61, -6.59, 13.94], [-5.7, 1.1, 14.72], [-7.61, -6.59, 16.27], [-5.7, 1.1, 17.05], [-7.61, 2.2, 17.83], [-5.7, 1.12, 19.36], [-7.6, 2.24, 20.09], [-1.89, 9.82, 20.85], [-7.51, 2.24, 22.68], [-7.57, -0.06, 23.14], [-5.71, 3.15, 25.21], [-5.7, 3.3, 6.97], [-1.9, 1.1, 7.74], [-3.8, 2.2, 8.54], [-1.9, 1.1, 10.08], [-3.8, 2.2, 10.85], [-5.71, 3.29, 11.63], [-3.8, 2.2, 13.17], [-5.7, 3.29, 13.94], [-1.9, 1.1, 14.72], [-5.7, 3.29, 16.27], [-1.9, 1.1, 17.05], [-3.8, 2.2, 17.83], [-1.91, 1.06, 19.38], [-3.8, 2.13, 20.15], [-5.74, 3.27, 20.87], [-3.78, 2.34, 22.46], [-3.2, -0.02, 24.55], [-1.59, 1.45, 23.79], [-5.7, -3.29, 6.97], [-3.8, 4.39, 7.74], [-5.7, 5.49, 8.54], [-3.8, 4.39, 10.08], [-5.7, 5.49, 10.85], [-5.71, -3.29, 11.63], [-5.7, 5.49, 13.17], [-5.7, -3.29, 13.94], [-3.8, 4.39, 14.72], [-5.7, -3.29, 16.27], [-3.8, 4.39, 17.05], [-5.7, 5.49, 17.83], [-3.78, 4.4, 19.39], [-5.6, 5.46, 20.16], [-6.03, -1.68, 22.39], [-5.65, 5.5, 22.48], [-5.56, 3.4, 23.12], [-3.43, 4.56, 24.26], [-1.9, 3.3, 6.97], [-7.6, 4.39, 7.74], [-7.6, -4.39, 8.54], [-7.61, 4.39, 10.08], [-7.61, -4.39, 10.85], [-1.9, 3.29, 11.63], [-7.61, -4.39, 13.17], [-1.9, 3.29, 13.94], [-7.61, 4.39, 14.72], [-1.9, 3.29, 16.27], [-7.61, 4.39, 17.05], [-7.61, -4.39, 17.83], [-7.58, 4.56, 19.48], [-7.65, -4.41, 20.09], [-1.9, 3.32, 20.75], [-7.28, -4.27, 22.26], [-7.49, -6.41, 23.05], [-8.67, 3.77, 25.06], [-3.8, 6.59, 6.97], [-7.6, -2.19, 7.74], [-1.9, 5.49, 8.54], [-7.61, -2.19, 10.08], [-1.9, 5.49, 10.85], [-3.8, 6.59, 11.63], [-1.9, 5.49, 13.17], [-3.8, 6.59, 13.94], [-7.61, -2.2, 14.72], [-3.8, 6.59, 16.27], [-7.61, -2.2, 17.05], [-1.9, 5.49, 17.83], [-7.45, -2.21, 19.48], [-1.86, 5.54, 20.05], [-3.81, 6.68, 20.93], [-1.89, 5.62, 22.28], [-1.86, 3.44, 22.94], [-8.14, -2.04, 24.3], [-3.8, 0.0, 6.97], [-1.9, 7.69, 7.74], [-1.9, -1.1, 8.54], [-1.9, 7.69, 10.08], [-1.9, -1.1, 10.85], [-3.8, -0.0, 11.63], [-1.9, -1.1, 13.17], [-3.8, 0.0, 13.94], [-1.9, 7.69, 14.72], [-3.8, 0.0, 16.27], [-1.9, 7.69, 17.05], [-1.9, -1.1, 17.83], [-1.91, 7.7, 19.36], [-1.97, -1.09, 20.19], [-3.79, -0.03, 20.95], [-1.74, -1.08, 22.76], [-3.74, 6.59, 23.26], [-1.73, 7.26, 24.47], [-3.53, 5.4, 50.66], [-5.39, -4.01, 49.26], [-7.4, -1.66, 49.27], [-5.44, 3.76, 49.25], [-4.51, 6.51, 47.85], [-2.57, 4.28, 47.85], [-4.49, -1.19, 47.97], [-5.44, 3.74, 46.45], [-6.39, -2.83, 46.49], [-3.53, -2.31, 45.07], [-5.45, -0.06, 45.07], [-3.54, 5.4, 45.11], [-6.41, 4.87, 43.67], [-4.47, 2.63, 43.66], [-6.39, -2.84, 43.63], [-3.54, 5.4, 42.28], [-4.49, -1.18, 42.24], [-5.43, -3.96, 40.85], [-7.35, -1.71, 40.85], [-5.44, 3.75, 40.89], [-4.51, 6.52, 39.45], [-2.57, 4.28, 39.44], [-4.49, -1.19, 39.41], [-5.44, 3.76, 38.06], [-6.4, -2.83, 38.02], [-7.33, -5.61, 36.63], [-1.65, 3.23, 36.64], [-7.34, 2.1, 36.67], [-6.41, 4.87, 35.23], [-4.47, 2.63, 35.23], [-6.39, -2.84, 35.19], [-3.54, 5.4, 33.84], [-4.49, -1.18, 33.81], [-5.43, -3.96, 32.42], [-7.35, -1.71, 32.42], [-5.44, 3.75, 32.45], [-4.52, 6.67, 30.68], [-2.63, 4.34, 31.07], [-4.56, -1.17, 31.08], [-5.32, 3.65, 29.43], [-5.89, -3.23, 29.6], [-7.57, -5.76, 28.4], [-1.35, 3.51, 28.43], [-7.41, 2.13, 28.36], [-6.99, 4.41, 26.43], [-3.81, 3.4, 26.22], [-6.26, -2.83, 26.91], [-5.94, 1.21, 26.12], [-7.34, 2.11, 50.66], [-1.59, -0.71, 49.26], [-3.59, 1.64, 49.27], [-1.64, 7.05, 49.25], [-8.32, 3.22, 47.85], [-6.37, 0.99, 47.85], [-0.69, 2.11, 47.97], [-1.63, 7.04, 46.45], [-2.59, 0.46, 46.49], [-7.33, -5.61, 45.07], [-1.65, 3.23, 45.07], [-7.34, 2.1, 45.11], [-2.6, 8.17, 43.67], [-8.28, -0.66, 43.66], [-2.59, 0.46, 43.63], [-7.34, 2.11, 42.28], [-0.69, 2.11, 42.24], [-1.62, -0.67, 40.85], [-3.55, 1.58, 40.85], [-1.63, 7.04, 40.89], [-8.31, 3.23, 39.45], [-6.38, 0.98, 39.44], [-0.69, 2.1, 39.41], [-1.64, 7.05, 38.06], [-2.59, 0.46, 38.02], [-3.53, -2.31, 36.63], [-5.45, -0.06, 36.64], [-3.54, 5.4, 36.67], [-2.6, 8.17, 35.23], [-8.28, -0.66, 35.23], [-2.59, 0.46, 35.19], [-7.34, 2.11, 33.84], [-0.69, 2.11, 33.81], [-1.62, -0.67, 32.42], [-3.55, 1.58, 32.42], [-1.63, 7.04, 32.45], [-8.28, 3.2, 31.03], [-6.41, 1.01, 31.03], [-0.68, 2.1, 30.96], [-1.6, 7.0, 29.48], [-2.77, 0.44, 29.61], [-3.26, -2.46, 26.96], [-5.55, -0.41, 28.4], [-3.46, 5.4, 28.22], [-1.92, 8.67, 26.2], [-1.6, 5.56, 25.95], [-2.72, 0.67, 26.88], [-0.51, 2.17, 25.54]], "largest_force_eV_per_A": 0.036}, "notes_on_the_results": {"warnings": ["The slab of CdF₂ carries a field, by which its levels are put 0.49 eV lower at the interface than in its middle. The values are less sure for that.", "Na₃P's bare levels, and so the dipole, are those of its partly filled plane, and may be far from a real surface's. So may the line-up, where the crystals hardly bond.", "In r²SCAN's narrower gaps the two crystals' bands overlap, so charge that passes between them may make the offsets too small.", "The joined cell has rearranged, moving an atom of F in CdF₂ by 2.4 Å and an atom of Na in Na₃P by 2.9 Å, and another search could end elsewhere.", "The crystals have begun to react or mix, and the values include that. These atoms have lost at least half of their shortest bonds to their own crystal, and are bonded to the other: 2 F of CdF₂ (from Cd to Na)."]}, "run_times": ["structure search with the learned potential PET-MAD and D3 (222 atoms): 1,455 s on 16 vCPUs (AMD EPYC).", "r²SCAN+rVV10 potentials and edges of a bulk crystal in our DFT code, 2 runs (3 to 8 atoms): 8 to 24 s each on 16 vCPUs (AMD EPYC, Intel Xeon).", "HSE06 band edges of a bulk crystal in our DFT code, 2 runs (3 to 8 atoms): 5 to 6 s each on 16 vCPUs (AMD EPYC).", "r²SCAN+rVV10 relaxation of a slab in our DFT code, 3 runs (96 to 222 atoms): 40 to 773 s each on 16 vCPUs (AMD EPYC).", "r²SCAN+rVV10 single point of a slab in our DFT code (222 atoms): 354 s on 60 vCPUs (Intel Xeon).", "r²SCAN+rVV10 single point of a slab in our DFT code, 2 runs (96 to 126 atoms): 104 to 428 s each on 16 vCPUs (AMD EPYC, Intel Xeon)."]}